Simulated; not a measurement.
{"formula": "MgGa4O7", "space_group": "C2/c", "property": "band gap", "method": {"name": "HSE06, without phonons or spin–orbit coupling, but for the values that name the coupling", "program": "dft"}, "values": {"band_gap_eV": 4.51, "gap_type": "direct", "valence_top_at": "Γ", "conduction_bottom_at": "Γ", "least_direct_gap_eV": 4.51, "band_gap_with_spin_orbit_eV": 4.51}, "structure": {"cell": {"a": 12.581, "b": 8.856, "c": 5.471, "beta": 104.97}, "sites": [["Mg", "4e", 0, 0.2194, 0.25], ["Ga", "8f", 0.1212, 0.4359, 0.7133], ["Ga", "8f", 0.1465, 0.0836, 0.8319], ["O", "4e", 0, 0.4541, 0.25], ["O", "8f", 0.1014, 0.2414, 0.6141], ["O", "8f", 0.1053, 0.0849, 0.1302], ["O", "8f", 0.1994, 0.4364, 0.0553]], "relaxed_in": "r²SCAN", "starting_structure": "a guess, made by putting other elements into another crystal's structure, and relaxing or resizing it with learned potentials"}, "ground_state": {"method": "r²SCAN", "program": "dft", "energy_above_hull_meV_per_atom": 41, "band_gap_eV": 3.36, "magnetic_order": "none"}, "notes_on_the_results": {"notes": ["Spin–orbit coupling doesn't change the gap in r²SCAN on this structure, and so is taken not to change HSE06's."], "on_the_method": {"known_error": "In our tests on crystals other than halides to which it gave 4 to 6 eV, HSE06 missed 14 measured band gaps by 0.4 eV on average, nearly always too narrow, and 28 edges of absorption by as much, either way."}}, "run_times": {"this_property": ["HSE06 single point with band energies (24 atoms, 30 k-points, bands at 2 k-points): 36 s on 16 vCPUs (AMD EPYC).", "r²SCAN+SOC single point with band energies (24 atoms, 36 k-points, with a search for the band edges over many further k-points): 24 s on 16 vCPUs (AMD EPYC).", "Together these used 16 vCPU-minutes.", "Of these, the runs added for a study of the band edges with spin–orbit coupling (methods run: r²SCAN+SOC) used 6.4 vCPU-minutes.", "A calculation may also rest on runs that weren't added for it."]}}